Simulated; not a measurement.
{"series": "On fluorinated α-Al₂O₃(0001), with 15.3 F per nm², one Al atom takes one N₂H₄ after another", "what_changes": "their number", "about": "These values are gathered from the members' own records, and the series may have further members that aren't given here. A pair of members is compared in the methods that have both. The methods disagree on it if two put it in opposite orders, each by more than any stated margin, and it's otherwise too close to tell if one is within that margin. Signs are counted likewise. A percentage is null where the mean size is within the margin. Agreement between methods doesn't show that they're right.", "quantities": [{"quantity": "the energy of the whole removal from this site, in eV", "methods_and_checks": ["A model of a step in thermal atomic layer etching. Materials and reagents are varied systematically, so this pair needn't be a known or workable etch. Each value is the energy of its equation's right side less the left, so a large positive one is a very unfavourable step. What isn't in square brackets is a gas. Each gas is the one written molecule, though some would condense or form dimers, as those of Al and Ga do strongly. Plane-wave PAW DFT, with no zero-point terms. Learned potentials proposed the structures, r²SCAN+rVV10 converged them, and any other method is a single point on those. RPBE has no dispersion term, so can put a state that dispersion binds, as it does a large adsorbed molecule, far too high. This sort of step hasn't been checked against measurements on surfaces. With two or more ligands on the atom, one search alone can miss a far lower form. "], "members": [{"member": "1", "note": "[surface] + N₂H₄ → [vacancy] + AlF₃(N₂H₄). Its own record lists a doubt.", "r²SCAN+rVV10": 2.93, "HSE06-D3(BJ)": 2.8, "rev-vdW-DF2": 2.29, "RPBE": 0.99, "ωB97M-V": 2.86}, {"member": "2", "note": "[surface] + 2 N₂H₄ → [vacancy] + AlF₃(N₂H₄)₂. Its own record lists a doubt.", "r²SCAN+rVV10": 1.82, "HSE06-D3(BJ)": 1.79, "rev-vdW-DF2": 1.32, "RPBE": 0.33, "ωB97M-V": 1.82}], "agreement": {"margin": 0.03, "all methods but RPBE": {"on_each_member's_sign": {"agree": 2, "disagree": 0}, "on_each_pair's_order": {"agree": 1, "disagree": 0}}, "all methods": {"on_each_member's_sign": {"agree": 2, "disagree": 0}, "on_each_pair's_order": {"agree": 1, "disagree": 0}}, "HSE06-D3(BJ) against r²SCAN+rVV10": {"on_each_member's_sign": {"agree": 2, "disagree": 0}, "on_each_pair's_order": {"agree": 1, "disagree": 0}, "mean_difference": -0.08, "mean_absolute_difference_as_percent_of_the_mean_size": 3.4, "mean_absolute_difference_in_changes_between_members_as_percent_of_their_mean_size": 9.0}, "rev-vdW-DF2 against r²SCAN+rVV10": {"on_each_member's_sign": {"agree": 2, "disagree": 0}, "on_each_pair's_order": {"agree": 1, "disagree": 0}, "mean_difference": -0.57, "mean_absolute_difference_as_percent_of_the_mean_size": 24.0, "mean_absolute_difference_in_changes_between_members_as_percent_of_their_mean_size": 12.6}, "ωB97M-V against r²SCAN+rVV10": {"on_each_member's_sign": {"agree": 2, "disagree": 0}, "on_each_pair's_order": {"agree": 1, "disagree": 0}, "mean_difference": -0.035, "mean_absolute_difference_as_percent_of_the_mean_size": 1.5, "mean_absolute_difference_in_changes_between_members_as_percent_of_their_mean_size": 6.3}, "RPBE against r²SCAN+rVV10": {"on_each_member's_sign": {"agree": 2, "disagree": 0}, "on_each_pair's_order": {"agree": 1, "disagree": 0}, "mean_difference": -1.72, "mean_absolute_difference_as_percent_of_the_mean_size": 72.2, "mean_absolute_difference_in_changes_between_members_as_percent_of_their_mean_size": 40.5}}}]}